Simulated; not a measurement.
{"series": "Wet etching by HF₂⁻, with 1 further water molecule: SiF₃ bound to another Si through O", "what_changes": "the group that leaves", "about": "These values are gathered from the members' own records, and the series may have further members that aren't given here. A pair of members is compared in the methods that have both. The methods disagree on it if two put it in opposite orders, each by more than any stated margin, and it's otherwise too close to tell if one is within that margin. Signs are counted likewise. A percentage is null where the mean size is within the margin. Agreement between methods doesn't show that they're right.", "quantities": [{"quantity": "the free-energy barrier at 25 °C, in kJ/mol, as the largest rise from the separate reactants, their complex or an intermediate", "methods_and_checks": ["Each cluster is a free molecule, whose name gives the bond that breaks after a dash, or as atoms 1 and 2 of its SMILES, and one step's rate isn't a film's etch rate. The functionals' values are def2-TZVPD single points by PySCF 2.15.1, in SMD water unless another continuum is named, on B3LYP-D4's structures, which a learned potential proposed, and with B3LYP-D4's vibrations. Any CCSD(T) is Psi4 1.11's DLPNO, with MP2's correction to the basis limit and ωB97M-V's solvation. The separate reactants are the cluster alone, and the etchant with its waters, each at 1 mol/L but for water, which is pure. Every method's barrier is along the path whose top is the lowest found by ωB97M-V, though it may start from a minimum beside that path, and every method's highest free energy is on that same path, which needn't be the lowest by the other methods. These calculations missed their check against measurements. ωB97M-V's barriers are 13 kJ/mol (17%) off on average for molecules in water, and order 49 of 53 clearly different pairs rightly, but its differences are about as far off as the measured ones are large. Against films' etch rates it's 27 kJ/mol (30%) off for Si, Ge and their compounds, and 44 (54%) too low for metals' oxides. It orders only 24 of 35 clear pairs of films rightly, and wrongly makes nitride faster than silica in dilute HF, and Ge slower than Si in H₂O₂.", "The continuum alone hydrates a small ion too weakly, so with few waters the separate reactants lie too high, by tens of kJ/mol where there are none, and the levels above them are too low. The barrier can still be much higher, with so little water to carry a proton or hydrate the group that leaves."], "members": [{"member": "SiF₃–OSiH₃", "note": "Associative.", "ωB97M-V": 27.8, "PBE0-D3(BJ)": 32.6, "r²SCAN-D4": 26.2, "LC-ωPBE-D3(BJ)": 32.3, "CCSD(T)": 31.6, "ωB97M-V in C-PCM": 32.2}, {"member": "SiF₃–OSi(OH)₃", "note": "Associative.", "ωB97M-V": 32.4, "PBE0-D3(BJ)": 44.1, "r²SCAN-D4": 34.0, "LC-ωPBE-D3(BJ)": 36.1, "CCSD(T)": 41.3, "ωB97M-V in C-PCM": 45.4}], "agreement": {"margin": 4.0, "all methods": {"on_each_member's_sign": {"agree": 2, "disagree": 0}, "on_each_pair's_order": {"agree": 0, "disagree": 0, "too_close_to_tell": 1}}, "PBE0-D3(BJ) against ωB97M-V": {"on_each_member's_sign": {"agree": 2, "disagree": 0}, "on_each_pair's_order": {"agree": 1, "disagree": 0}, "mean_difference": 8.25, "mean_absolute_difference_as_percent_of_the_mean_size": 27.4, "mean_absolute_difference_in_changes_between_members_as_percent_of_their_mean_size": 150.0}, "r²SCAN-D4 against ωB97M-V": {"on_each_member's_sign": {"agree": 2, "disagree": 0}, "on_each_pair's_order": {"agree": 1, "disagree": 0}, "mean_difference": 0.0, "mean_absolute_difference_as_percent_of_the_mean_size": 5.3, "mean_absolute_difference_in_changes_between_members_as_percent_of_their_mean_size": 69.6}, "LC-ωPBE-D3(BJ) against ωB97M-V": {"on_each_member's_sign": {"agree": 2, "disagree": 0}, "on_each_pair's_order": {"agree": 0, "disagree": 0, "too_close_to_tell": 1}, "mean_difference": 4.1, "mean_absolute_difference_as_percent_of_the_mean_size": 13.6, "mean_absolute_difference_in_changes_between_members_as_percent_of_their_mean_size": 17.4}, "CCSD(T) against ωB97M-V": {"on_each_member's_sign": {"agree": 2, "disagree": 0}, "on_each_pair's_order": {"agree": 1, "disagree": 0}, "mean_difference": 6.35, "mean_absolute_difference_as_percent_of_the_mean_size": 21.1, "mean_absolute_difference_in_changes_between_members_as_percent_of_their_mean_size": 110.9}, "ωB97M-V in C-PCM against ωB97M-V": {"on_each_member's_sign": {"agree": 2, "disagree": 0}, "on_each_pair's_order": {"agree": 1, "disagree": 0}, "mean_difference": 8.7, "mean_absolute_difference_as_percent_of_the_mean_size": 28.9, "mean_absolute_difference_in_changes_between_members_as_percent_of_their_mean_size": 187.0}}}, {"quantity": "the path's highest free energy above the separate reactants at 25 °C, in kJ/mol", "methods_and_checks": ["Each cluster is a free molecule, whose name gives the bond that breaks after a dash, or as atoms 1 and 2 of its SMILES, and one step's rate isn't a film's etch rate. The functionals' values are def2-TZVPD single points by PySCF 2.15.1, in SMD water unless another continuum is named, on B3LYP-D4's structures, which a learned potential proposed, and with B3LYP-D4's vibrations. Any CCSD(T) is Psi4 1.11's DLPNO, with MP2's correction to the basis limit and ωB97M-V's solvation. The separate reactants are the cluster alone, and the etchant with its waters, each at 1 mol/L but for water, which is pure. Every method's barrier is along the path whose top is the lowest found by ωB97M-V, though it may start from a minimum beside that path, and every method's highest free energy is on that same path, which needn't be the lowest by the other methods. These calculations missed their check against measurements. ωB97M-V's barriers are 13 kJ/mol (17%) off on average for molecules in water, and order 49 of 53 clearly different pairs rightly, but its differences are about as far off as the measured ones are large. Against films' etch rates it's 27 kJ/mol (30%) off for Si, Ge and their compounds, and 44 (54%) too low for metals' oxides. It orders only 24 of 35 clear pairs of films rightly, and wrongly makes nitride faster than silica in dilute HF, and Ge slower than Si in H₂O₂.", "The continuum alone hydrates a small ion too weakly, so with few waters the separate reactants lie too high, by tens of kJ/mol where there are none, and the levels above them are too low. The barrier can still be much higher, with so little water to carry a proton or hydrate the group that leaves."], "members": [{"member": "SiF₃–OSiH₃", "ωB97M-V": 27.3, "PBE0-D3(BJ)": 31.2, "r²SCAN-D4": 24.3, "LC-ωPBE-D3(BJ)": 31.9, "CCSD(T)": 30.6, "ωB97M-V in C-PCM": 32.2}, {"member": "SiF₃–OSi(OH)₃", "ωB97M-V": 4.8, "PBE0-D3(BJ)": 18.4, "r²SCAN-D4": 0.1, "LC-ωPBE-D3(BJ)": 14.9, "CCSD(T)": 14.7, "ωB97M-V in C-PCM": 17.6}], "agreement": {"margin": 4.0, "all methods": {"on_each_member's_sign": {"agree": 1, "disagree": 0, "too_close_to_tell": 1}, "on_each_pair's_order": {"agree": 1, "disagree": 0}}, "PBE0-D3(BJ) against ωB97M-V": {"on_each_member's_sign": {"agree": 2, "disagree": 0}, "on_each_pair's_order": {"agree": 1, "disagree": 0}, "mean_difference": 8.75, "mean_absolute_difference_as_percent_of_the_mean_size": 54.5, "mean_absolute_difference_in_changes_between_members_as_percent_of_their_mean_size": 43.1}, "r²SCAN-D4 against ωB97M-V": {"on_each_member's_sign": {"agree": 1, "disagree": 0, "too_close_to_tell": 1}, "on_each_pair's_order": {"agree": 1, "disagree": 0}, "mean_difference": -3.85, "mean_absolute_difference_as_percent_of_the_mean_size": 24.0, "mean_absolute_difference_in_changes_between_members_as_percent_of_their_mean_size": 7.6}, "LC-ωPBE-D3(BJ) against ωB97M-V": {"on_each_member's_sign": {"agree": 2, "disagree": 0}, "on_each_pair's_order": {"agree": 1, "disagree": 0}, "mean_difference": 7.35, "mean_absolute_difference_as_percent_of_the_mean_size": 45.8, "mean_absolute_difference_in_changes_between_members_as_percent_of_their_mean_size": 24.4}, "CCSD(T) against ωB97M-V": {"on_each_member's_sign": {"agree": 2, "disagree": 0}, "on_each_pair's_order": {"agree": 1, "disagree": 0}, "mean_difference": 6.6, "mean_absolute_difference_as_percent_of_the_mean_size": 41.1, "mean_absolute_difference_in_changes_between_members_as_percent_of_their_mean_size": 29.3}, "ωB97M-V in C-PCM against ωB97M-V": {"on_each_member's_sign": {"agree": 2, "disagree": 0}, "on_each_pair's_order": {"agree": 1, "disagree": 0}, "mean_difference": 8.85, "mean_absolute_difference_as_percent_of_the_mean_size": 55.1, "mean_absolute_difference_in_changes_between_members_as_percent_of_their_mean_size": 35.1}}}]}